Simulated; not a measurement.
{"series": "Selective deposition: Mo(CO)₆ [hexacarbonylmolybdenum] on a layer of CF₃COOH [trifluoroacetic acid] on each surface", "what_changes": "the surface", "about": "These values are gathered from the members' own records, and the series may have further members that aren't given here. A pair of members is compared in the methods that have both. The methods disagree on it if two put it in opposite orders, each by more than any stated margin, and it's otherwise too close to tell if one is within that margin. Signs are counted likewise. A percentage is null where the mean size is within the margin. Agreement between methods doesn't show that they're right.", "quantities": [{"quantity": "the whole precursor's adsorption energy on the full layer, in eV", "methods_and_checks": ["Plane-wave PAW DFT on slabs in the DFT code. Learned potentials proposed the structures, r²SCAN+rVV10 converged them, and any other method is a single point on those. Energies have no zero-point terms. Each member has the fastest of its searched reactions, by transition-state theory at 250 °C and 10 Pa, so the sort can change along the series. A product can fall back until its by-product leaves, or until a further step uses it up, which is assumed to take a second. An H atom that splits off an arriving molecule on a metal is assumed not to return. The layer is one packing in a small periodic cell, on an ideal slab, and a missing molecule repeats in every cell. A real layer has a range of gaps, and boundaries and dirt, and can spread aside to make room. A co-reactant can also change it, as by hydrolysing a silane's remaining ligands. So these numbers don't say whether a real film grows. No barrier in a layer has been checked against a measurement. Forty cases on layers were searched again, from another seed and with twice the effort. In r²SCAN+rVV10, 76 bound states moved by 0.06 eV on average (5% of the binding), and three were lower by 0.2 to 0.9 eV. 126 reactions' tops moved by 0.15 eV (13% of their mean distance from the gas's level): 12 were lower by 0.2 to 1.3 eV, and 14 higher by 0.2 to 1.0. So the fastest rate at 250 °C moved over a hundredfold on 17 of 75 faces. Both searches share their potentials and their rules for sites, and can miss the same path. These are calculated steps on ideal slabs, and no forecast of whether or where a film grows, even where the methods agree. A rule that we built on such steps called 22 of 50 published cases of selective deposition rightly (44%), where always saying “no selectivity” gets 25."], "members": [{"member": "amorphous Al₂O₃ with 7.2 OH per nm²", "r²SCAN+rVV10": -0.63, "rev-vdW-DF2": -0.46, "optB88-vdW": -0.79, "HSE06-D3(BJ)": -0.54, "ωB97M-V": -0.65}, {"member": "amorphous SiO₂ with 4.1 OH per nm²", "r²SCAN+rVV10": -0.62, "rev-vdW-DF2": -0.44, "optB88-vdW": -0.74, "HSE06-D3(BJ)": -0.51, "ωB97M-V": -0.62}, {"member": "amorphous Si₃N₄ with 4.3 NH₂ and 4.3 NH per nm²", "r²SCAN+rVV10": -0.69, "rev-vdW-DF2": -0.4, "optB88-vdW": -0.79, "HSE06-D3(BJ)": -0.48, "ωB97M-V": -0.7}, {"member": "bare W(110)", "r²SCAN+rVV10": -0.52, "rev-vdW-DF2": 0.05, "optB88-vdW": -0.08}]}, {"quantity": "the energy of the fastest reaction's top on the full layer, from the reactants, in eV", "methods_and_checks": ["Plane-wave PAW DFT on slabs in the DFT code. Learned potentials proposed the structures, r²SCAN+rVV10 converged them, and any other method is a single point on those. Energies have no zero-point terms. Each member has the fastest of its searched reactions, by transition-state theory at 250 °C and 10 Pa, so the sort can change along the series. A product can fall back until its by-product leaves, or until a further step uses it up, which is assumed to take a second. An H atom that splits off an arriving molecule on a metal is assumed not to return. The layer is one packing in a small periodic cell, on an ideal slab, and a missing molecule repeats in every cell. A real layer has a range of gaps, and boundaries and dirt, and can spread aside to make room. A co-reactant can also change it, as by hydrolysing a silane's remaining ligands. So these numbers don't say whether a real film grows. No barrier in a layer has been checked against a measurement. Forty cases on layers were searched again, from another seed and with twice the effort. In r²SCAN+rVV10, 76 bound states moved by 0.06 eV on average (5% of the binding), and three were lower by 0.2 to 0.9 eV. 126 reactions' tops moved by 0.15 eV (13% of their mean distance from the gas's level): 12 were lower by 0.2 to 1.3 eV, and 14 higher by 0.2 to 1.0. So the fastest rate at 250 °C moved over a hundredfold on 17 of 75 faces. Both searches share their potentials and their rules for sites, and can miss the same path. These are calculated steps on ideal slabs, and no forecast of whether or where a film grows, even where the methods agree. A rule that we built on such steps called 22 of 50 published cases of selective deposition rightly (44%), where always saying “no selectivity” gets 25."], "members": [{"member": "amorphous Al₂O₃ with 7.2 OH per nm²", "note": "[C₂F₃O₂]* + Mo(CO)₆ → [C₂F₃O₂]Mo(CO)₅* + CO, where the inhibitor's group is in square brackets.", "r²SCAN+rVV10": 0.94, "rev-vdW-DF2": 1.19, "optB88-vdW": 0.74, "HSE06-D3(BJ)": 1.12, "ωB97M-V": 0.81}, {"member": "amorphous SiO₂ with 4.1 OH per nm²", "note": "[C₂F₃O₂]* + Mo(CO)₆ → [C₂F₃O₂]Mo(CO)₅* + CO, where the inhibitor's group is in square brackets.", "r²SCAN+rVV10": 0.8, "rev-vdW-DF2": 1.01, "optB88-vdW": 0.63, "HSE06-D3(BJ)": 0.96, "ωB97M-V": 0.75}, {"member": "amorphous Si₃N₄ with 4.3 NH₂ and 4.3 NH per nm²", "note": "[C₂F₃O₂]* + Mo(CO)₆ → [C₂F₃O₂]Mo(CO)₅* + CO, where the inhibitor's group is in square brackets.", "r²SCAN+rVV10": 0.81, "rev-vdW-DF2": 0.98, "optB88-vdW": 0.62, "HSE06-D3(BJ)": 0.93, "ωB97M-V": 0.76}, {"member": "bare W(110)", "note": "[O]* + Mo(CO)₆ → [O]Mo(CO)₅* + CO, where the inhibitor's group is in square brackets. It rises to its products."}]}, {"quantity": "the whole precursor's adsorption energy on the layer with one molecule missing, in eV", "methods_and_checks": ["Plane-wave PAW DFT on slabs in the DFT code. Learned potentials proposed the structures, r²SCAN+rVV10 converged them, and any other method is a single point on those. Energies have no zero-point terms. Each member has the fastest of its searched reactions, by transition-state theory at 250 °C and 10 Pa, so the sort can change along the series. A product can fall back until its by-product leaves, or until a further step uses it up, which is assumed to take a second. An H atom that splits off an arriving molecule on a metal is assumed not to return. The layer is one packing in a small periodic cell, on an ideal slab, and a missing molecule repeats in every cell. A real layer has a range of gaps, and boundaries and dirt, and can spread aside to make room. A co-reactant can also change it, as by hydrolysing a silane's remaining ligands. So these numbers don't say whether a real film grows. No barrier in a layer has been checked against a measurement. Forty cases on layers were searched again, from another seed and with twice the effort. In r²SCAN+rVV10, 76 bound states moved by 0.06 eV on average (5% of the binding), and three were lower by 0.2 to 0.9 eV. 126 reactions' tops moved by 0.15 eV (13% of their mean distance from the gas's level): 12 were lower by 0.2 to 1.3 eV, and 14 higher by 0.2 to 1.0. So the fastest rate at 250 °C moved over a hundredfold on 17 of 75 faces. Both searches share their potentials and their rules for sites, and can miss the same path. These are calculated steps on ideal slabs, and no forecast of whether or where a film grows, even where the methods agree. A rule that we built on such steps called 22 of 50 published cases of selective deposition rightly (44%), where always saying “no selectivity” gets 25."], "members": [{"member": "amorphous Al₂O₃ with 7.2 OH per nm²", "r²SCAN+rVV10": -1.06, "rev-vdW-DF2": -0.78, "optB88-vdW": -1.17, "HSE06-D3(BJ)": -0.95, "ωB97M-V": -1.12}, {"member": "amorphous SiO₂ with 4.1 OH per nm²", "r²SCAN+rVV10": -0.68, "rev-vdW-DF2": -0.5, "optB88-vdW": -0.81, "HSE06-D3(BJ)": -0.62, "ωB97M-V": -0.69}, {"member": "amorphous Si₃N₄ with 4.3 NH₂ and 4.3 NH per nm²", "r²SCAN+rVV10": -0.69, "rev-vdW-DF2": -0.53, "optB88-vdW": -0.84, "HSE06-D3(BJ)": -0.66, "ωB97M-V": -0.72}, {"member": "bare W(110)", "r²SCAN+rVV10": -1.47, "rev-vdW-DF2": -1.03, "optB88-vdW": -0.99}]}, {"quantity": "the energy of the fastest reaction's top on the layer with one molecule missing, from the reactants, in eV", "methods_and_checks": ["Plane-wave PAW DFT on slabs in the DFT code. Learned potentials proposed the structures, r²SCAN+rVV10 converged them, and any other method is a single point on those. Energies have no zero-point terms. Each member has the fastest of its searched reactions, by transition-state theory at 250 °C and 10 Pa, so the sort can change along the series. A product can fall back until its by-product leaves, or until a further step uses it up, which is assumed to take a second. An H atom that splits off an arriving molecule on a metal is assumed not to return. The layer is one packing in a small periodic cell, on an ideal slab, and a missing molecule repeats in every cell. A real layer has a range of gaps, and boundaries and dirt, and can spread aside to make room. A co-reactant can also change it, as by hydrolysing a silane's remaining ligands. So these numbers don't say whether a real film grows. No barrier in a layer has been checked against a measurement. Forty cases on layers were searched again, from another seed and with twice the effort. In r²SCAN+rVV10, 76 bound states moved by 0.06 eV on average (5% of the binding), and three were lower by 0.2 to 0.9 eV. 126 reactions' tops moved by 0.15 eV (13% of their mean distance from the gas's level): 12 were lower by 0.2 to 1.3 eV, and 14 higher by 0.2 to 1.0. So the fastest rate at 250 °C moved over a hundredfold on 17 of 75 faces. Both searches share their potentials and their rules for sites, and can miss the same path. These are calculated steps on ideal slabs, and no forecast of whether or where a film grows, even where the methods agree. A rule that we built on such steps called 22 of 50 published cases of selective deposition rightly (44%), where always saying “no selectivity” gets 25."], "members": [{"member": "amorphous Al₂O₃ with 7.2 OH per nm²", "note": "[C₂F₃O₂]* + Mo(CO)₆ → [C₂F₃O₂]Mo(CO)₅* + CO, where the inhibitor's group is in square brackets. Somewhere on its path other bonds changed too, or an inhibitor was pushed up.", "r²SCAN+rVV10": 0.51, "rev-vdW-DF2": 0.75, "optB88-vdW": 0.32, "HSE06-D3(BJ)": 0.56, "ωB97M-V": 0.32}, {"member": "amorphous SiO₂ with 4.1 OH per nm²", "note": "Mo(CO)₆ → Mo(CO)₅* + CO.", "r²SCAN+rVV10": 0.76, "rev-vdW-DF2": 0.98, "optB88-vdW": 0.54, "HSE06-D3(BJ)": 0.85, "ωB97M-V": 0.64}, {"member": "amorphous Si₃N₄ with 4.3 NH₂ and 4.3 NH per nm²", "note": "[C₂F₃O₂]* + Mo(CO)₆ → [C₂F₃O₂]Mo(CO)₅* + CO, where the inhibitor's group is in square brackets.", "r²SCAN+rVV10": 0.78, "rev-vdW-DF2": 0.98, "optB88-vdW": 0.64, "HSE06-D3(BJ)": 0.88, "ωB97M-V": 0.71}, {"member": "bare W(110)", "note": "[O]* + Mo(CO)₆ → [O]Mo(CO)₅* + CO, where the inhibitor's group is in square brackets. It's taken to have no barrier, which DFT didn't test."}]}]}